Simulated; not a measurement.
{"formula": "Y11Nb3O24", "space_group": "P1", "property": "orbital make-up of the electronic states", "method": {"name": "r²SCAN, with Löwdin's projections of the states", "program": "our DFT code", "known_error": "In our tests on 61 crystals, our DFT code and VASP agreed within 0.05 eV on a centre and 1 point on a share nine times in ten, but another choice of orbitals often changes a share by 10 to 60% of itself, and typically moves a centre by 0.1 eV, or by 0.3 for an early metal's d and 0.7 for a metal's p."}, "notes": ["Our DFT code projects the states on free atoms' orbitals, made orthogonal by Löwdin's method, and our own script averages over energy, so counts and shares are approximate.", "A shell's centre is the mean energy of the middle 80% of its filled states, over all its element's atoms, and its marks are the means around their 10% and 90% points. Its count includes its share of the bonds, so a formally empty shell has one too.", "What a shell has below the lowest energy that is counted, as in the 2s bands of N, O and F, is left out, so its count can be short.", "Energies are from the valence-band top, and states are counted down to −12 eV. A shell may have gaps between its marks, so its centre is a mean and needn't be a level. Weight in a distant band can pull a mark far out, and the centre too.", "The shares of the highest filled and the lowest empty state are means over any states that are degenerate with them. Those within 0.3 eV can differ, since a flatter band nearby can outweigh that state.", "The rest of the states lies in shells that aren't named, such as most elements' outer s, or in no orbital, as between the atoms. Most metals' empty p shells aren't projected on, so their neighbours' counts and shares take in part of that weight.", "The d shell of Y is wide enough to take in part of the neighbours' states, so its weight in the filled states can be too high.", "The remaining notes are on the crystal's structure and ground state.", "In a wide-gap oxide of Ti, V, Nb, Ta, Mo or W, the gap in r²SCAN is typically 0 to 15% below the measured edge of absorption, by our tests."], "structure": {"cell": {"a": 8.298, "b": 8.341, "c": 8.4, "alpha": 70.84, "beta": 72.43, "gamma": 71.55}, "sites": [["Y", "1a", 0, 0, 0], ["Y", "1a", 0.0204, 0.8065, 0.6688], ["Y", "1a", 0.1928, 0.3597, 0.8846], ["Y", "1a", 0.2224, 0.1716, 0.547], ["Y", "1a", 0.3222, 0.9756, 0.2096], ["Y", "1a", 0.4964, 0.4984, 0.4829], ["Y", "1a", 0.5272, 0.3044, 0.1543], ["Y", "1a", 0.6888, 0.8657, 0.3792], ["Y", "1a", 0.715, 0.6658, 0.0452], ["Y", "1a", 0.8331, 0.4644, 0.6923], ["Y", "1a", 0.8868, 0.1964, 0.3512], ["Nb", "1a", 0.1001, 0.5956, 0.2815], ["Nb", "1a", 0.4001, 0.6835, 0.8271], ["Nb", "1a", 0.6059, 0.0815, 0.7666], ["O", "1a", 0.0108, 0.3782, 0.4073], ["O", "1a", 0.034, 0.2408, 0.7827], ["O", "1a", 0.0963, 0.1706, 0.1104], ["O", "1a", 0.1175, 0.0065, 0.4537], ["O", "1a", 0.1865, 0.802, 0.1727], ["O", "1a", 0.2107, 0.8894, 0.7831], ["O", "1a", 0.2713, 0.5255, 0.0262], ["O", "1a", 0.2862, 0.5992, 0.6936], ["O", "1a", 0.3163, 0.4416, 0.3597], ["O", "1a", 0.3969, 0.2278, 0.6747], ["O", "1a", 0.4436, 0.0749, 0.354], ["O", "1a", 0.4725, 0.1635, 0.9811], ["O", "1a", 0.5074, 0.8576, 0.8767], ["O", "1a", 0.5357, 0.7502, 0.2789], ["O", "1a", 0.5816, 0.6678, 0.6145], ["O", "1a", 0.6076, 0.5138, 0.9248], ["O", "1a", 0.6816, 0.417, 0.2542], ["O", "1a", 0.6988, 0.2913, 0.6364], ["O", "1a", 0.7441, 0.9874, 0.5636], ["O", "1a", 0.777, 0.0915, 0.1902], ["O", "1a", 0.8136, 0.9446, 0.8689], ["O", "1a", 0.9042, 0.7136, 0.1715], ["O", "1a", 0.9418, 0.5673, 0.8504], ["O", "1a", 0.9678, 0.6764, 0.486]], "relaxed_in": "r²SCAN", "starting_structure": "a guess, made by putting other elements into another crystal's structure, and relaxing or resizing it with learned potentials"}, "values": {"filled_shells": {"Y 4d": {"electrons_per_atom": 1.2, "centre_eV": -2.25, "lower_mark_eV": -3.8, "upper_mark_eV": -0.9}, "Nb 4d": {"electrons_per_atom": 2.5, "centre_eV": -3.57, "lower_mark_eV": -4.2, "upper_mark_eV": -2.0}, "O 2p": {"electrons_per_atom": 4.9, "centre_eV": -1.77, "lower_mark_eV": -3.7, "upper_mark_eV": -0.4}}, "shares_within_0.3_eV_of_the_valence_band_top_percent": {"O 2p": 94, "Y 4d": 3, "the rest": 3}, "shares_within_0.3_eV_of_the_conduction_band_bottom_percent": {"Nb 4d": 71, "O 2p": 18, "Y 4d": 6, "the rest": 5}, "shares_of_the_highest_filled_state_percent": {"O 2p": 94, "Y 4d": 3, "the rest": 3}, "shares_of_the_lowest_empty_state_percent": {"Nb 4d": 72, "O 2p": 17, "Y 4d": 7, "the rest": 4}}, "ground_state": {"method": "r²SCAN", "program": "our DFT code", "energy_above_hull_meV_per_atom": 0, "magnetic_order": "none"}, "run_times": {"this_property": ["Our DFT code, r²SCAN single point with density of states (38 atoms, 4×4×4 k-mesh, 448-point k-mesh for the density of states): 6.2 min on 16 vCPUs (AMD EPYC)."]}}